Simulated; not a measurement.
{"material": "I-42m Cu₂ZnGeSe₄(101) on Cmcm TlI(010)", "family": "junctions of semiconductors and insulators", "design": {"substrate": "TlI", "film": "Cu2ZnGeSe4", "fit": 1}, "method": "One abrupt interface between two stoichiometric slabs in vacuum, at 0 K, with the film strained to the substrate. Indices are on the axes of each space group's standard setting. Each crystal was relaxed beforehand in r²SCAN+rVV10 in VASP. The learned potential PET-MAD ranked its faces and endings, and with D3 chose the arrangement, and but for magnetic metals and some other magnets set the film's thinning and inner displacements and each slab's far face, which DFT holds as they are. r²SCAN+rVV10 in our DFT code (PAW, 480 eV, dipole correction) relaxed up to 6 Å on each side of the interface, and the same atoms of each slab alone, for up to three pairs of endings. The values are those of the pair with the highest work of separation less the cost of its two cuts, which is the potential's. Band edges are those of the unstrained bulk crystals in HSE06, plus any spin–orbit shift, lined up by the atoms' potentials in each slab's middle, and followed to the interface along any field there. The spin–orbit shifts of TlI and Cu₂ZnGeSe₄ are HSE06's own, on that build. They're how far the whole zone's edges move, against the mean potential, when the coupling is turned on.", "check_against_measurements": {"summary": "The valence offsets were compared with published measurements on 103 pairs, whatever face was measured, and the conduction offsets on 40, many of them derived from measured gaps. They were 0.91 and 0.93 eV off (root mean square). Half of the valence offsets were within 0.38 eV, but 19 missed by over 1 eV, and the worst by 3.9 eV. Sorted afterwards, those with a face that is said to be made neutral by a partly filled plane, or with a warning of a field, did no better than predicting no change, and those with a gap of over 6 eV were about 1.2 eV off. The work and the dipole are unchecked. About a fifth of the library was added after this comparison: most of its magnets, ordered alloys and semimetals, every crystal of over 24 atoms, and those with Pr, Nd or a noble gas.", "properties": {"valence offset": {"bar": "missed, with a mean error in a change of 0.92 eV, against a bar of 0.35 and 1.76 for predicting no change", "least_change_taken_as_resolved": "0.95 eV"}, "conduction offset": {"bar": "missed, with a mean error in a change of 0.70 eV, against a bar of 0.35 and 1.42 for predicting no change", "least_change_taken_as_resolved": "0.95 eV"}}}, "known_limit": "Our DFT code often warns that a k-mesh, which is shifted off Γ, lacks the crystal's symmetry. For 107 bulk crystals with that warning, the HSE06 gaps were within 0.1 eV of VASP's. Its effect on the slabs is untested.", "warnings": ["Nothing tests how far the two crystals would react in time, or whether this interface could be grown. Other faces, endings or oxygen contents can give very different values."], "caution": "Some of these results are doubtful; see the notes after them.", "substrate": {"formula": "TlI", "space_group": "Cmcm", "lattice_lengths_A": [4.593, 12.852, 5.215], "face": "(010)", "cells_in_the_ending": 1, "outer_planes_before_relaxing": "Tl, I at 0.4 Å", "on_the_relaxed_bare_face": "each element's outermost atom lies at a depth of 0.0 Å for Tl and 0.3 Å for I", "hse06_gap_eV": 2.14, "r2scan_rvv10_gap_without_spin_orbit_coupling_eV": 2.4, "spin_orbit_coupling_included": true, "bare_ionisation_energy_eV": 5.27, "bare_electron_affinity_eV": 3.13}, "film": {"formula": "Cu2ZnGeSe4", "space_group": "I-42m", "lattice_lengths_A": [5.562, 5.562, 11.136], "face": "(101)", "cells_in_the_ending": 1, "outer_planes_before_relaxing": "Cu, Se at 0.6 Å, Zn at 1.2 Å, Se at 1.9 Å", "on_the_relaxed_bare_face": "each element's outermost atom lies at a depth of 0.0 Å for Se, 0.8 Å for Cu, 1.4 Å for Zn and 3.5 Å for Ge", "note": "The lattice lengths are the unstrained crystal's, and the bare levels the strained film's.", "hse06_gap_eV": 0.76, "r2scan_rvv10_gap_without_spin_orbit_coupling_eV": 0.11, "spin_orbit_coupling_included": true, "bare_ionisation_energy_eV": 5.68, "bare_electron_affinity_eV": 4.92}, "fit": "2 cells of Cu₂ZnGeSe₄(101) on 3 of TlI(010), with [1-1-1] along [10-1], in 71.9 Å² and 116 atoms; the film is strained by +2.7% and +1.1% in the plane and −1.7% along its normal", "values": {"valence_offset_eV": 0.81, "conduction_offset_eV": -0.57, "work_of_separation_J_per_m2": 0.4, "shortest_distance_across_A": 2.59, "interface_dipole_eV": 1.21, "alignment": "straddling (type I), with the lower conduction edge in Cu₂ZnGeSe₄ and the higher valence edge in Cu₂ZnGeSe₄"}, "standard_errors": {}, "definitions": {"valence_offset_eV": "The film's valence edge less the substrate's.", "conduction_offset_eV": "The film's conduction edge less the substrate's.", "work_of_separation_J_per_m2": "The energy to part the interface into two relaxed slabs, with the film still strained.", "shortest_distance_across_A": "The shortest distance between an atom of the substrate and one of the film.", "interface_dipole_eV": "How far joining raises the film's levels against the substrate's, from where a common vacuum level puts them."}, "search": ["the learned potential PET-MAD, with D3's dispersion, relaxed 32 placings of 2 pairs of endings, and has a work of separation of 0.38 J/m² for this one", "TlI ends, before relaxing and in one cell of its face, in Tl, I at 0.4 Å", "Cu₂ZnGeSe₄ ends, before relaxing and in one cell of its face, in Cu, Se at 0.6 Å, Zn at 1.2 Å, Se at 1.9 Å"], "other_endings": ["in the same DFT with Cu₂ZnGeSe₄ ending in Se, Ge at 0.6 Å, Se at 1.2 Å, Cu at 1.8 Å, which ranks 0.05 J/m² behind: valence offset +0.58 eV, conduction offset −0.80 eV, dipole +1.03 eV and work of separation 0.35 J/m², with a bare ionisation energy of 5.72 eV for Cu₂ZnGeSe₄ and Ge–I nearest across (its joined cell's furthest atom, of I, moved 1.81 Å; less sure, for a rearranged joined cell)"], "bonding": "shortest distance across 2.59 Å (Cu–I, the film's atom first); contacts within 1.17 times their covalent radii and 0.7 Å of both atoms' shortest: Cu–I 2.8 per nm² at 2.59–2.63 Å, Zn–I 1.4 per nm² at 2.71 Å, Cu–Tl 2.8 per nm² at 2.94–3.20 Å, Se–Tl 2.8 per nm² at 2.99–3.05 Å", "structure": {"cell_A": [[4.593, 5.215, 0.0], [-9.185, 5.215, 0.0], [0.0, 0.0, 56.0]], "symbols": "Tl I I Tl Tl I I Tl Tl I I Tl Tl I I Tl Tl I I Tl Tl I I Tl Tl I I Tl Tl I I Tl Tl I I Tl Se Ge Se Cu Se Zn Se Cu Se Ge Se Cu Se Zn Se Cu Se Ge Se Cu Se Zn Se Cu Se Ge Se Cu Se Zn Se Cu Se Ge Se Cu Se Zn Se Cu Se Ge Se Cu Se Zn Se Cu Se Ge Se Cu Se Zn Se Cu Se Ge Se Cu Se Zn Se Cu Se Ge Se Cu Se Zn Se Cu Se Ge Se Cu Se Zn Se Cu", "substrate_atoms": 36, "positions_from_the_learned_potential_A": [[-2.3, 9.11, 6.89], [-0.01, 6.52, 7.25], [-6.88, 3.92, 10.2], [0.0, 6.52, 10.56], [-4.59, 3.91, 13.3], [-2.3, 6.52, 13.7], [-4.59, 9.13, 16.62], [-2.3, 6.52, 17.02], [-2.36, 9.0, 19.86], [0.17, 6.56, 20.19], [-2.91, 8.9, 23.22], [-1.66, 5.33, 22.94], [2.29, 3.9, 6.89], [-4.6, 6.52, 7.25], [2.3, 3.92, 10.2], [-4.59, 6.52, 10.56], [-4.59, 9.13, 13.3], [-6.89, 6.52, 13.7], [0.0, 3.91, 16.62], [-6.89, 6.52, 17.02], [2.32, 3.78, 20.25], [-4.66, 6.21, 20.64], [1.22, 3.46, 23.43], [-5.37, 6.44, 24.16], [-2.3, 3.9, 6.89], [-0.01, 1.3, 7.25], [-2.29, 3.92, 10.2], [0.0, 1.31, 10.56], [-0.0, 3.91, 13.3], [2.3, 6.52, 13.7], [-4.59, 3.91, 16.62], [2.3, 6.52, 17.02], [-2.27, 3.94, 19.44], [0.08, 1.36, 19.84], [-3.7, 2.48, 24.44], [-1.07, 0.78, 23.08], [-3.43, 2.07, 49.11], [-1.49, 2.07, 47.99], [-0.01, 3.88, 48.13], [2.23, 3.31, 47.43], [3.48, 5.33, 46.75], [-1.01, 4.97, 46.15], [0.07, 7.08, 45.51], [2.35, 6.48, 44.94], [-1.14, 3.31, 44.27], [1.14, 2.81, 43.68], [2.32, 4.87, 43.13], [-2.32, 4.4, 42.47], [1.09, 1.24, 41.85], [1.14, 5.95, 41.23], [-2.27, 2.86, 40.64], [-0.02, 2.31, 40.02], [1.12, 4.32, 39.36], [-3.45, 3.86, 38.79], [0.02, 0.7, 38.23], [-0.02, 5.44, 37.58], [-3.51, 2.28, 36.96], [-1.16, 1.77, 36.34], [0.02, 3.9, 35.75], [2.28, 3.35, 35.13], [3.41, 5.36, 34.47], [-1.16, 4.9, 33.9], [0.01, 6.95, 33.34], [2.27, 6.48, 32.69], [-1.22, 3.32, 32.07], [1.13, 2.81, 31.45], [2.31, 4.94, 30.86], [-2.34, 4.36, 30.23], [-1.24, 6.41, 29.61], [1.05, 5.94, 29.07], [-2.3, 2.72, 28.48], [-0.04, 2.23, 27.8], [0.99, 4.37, 27.26], [3.4, 4.32, 27.09], [-0.11, 0.79, 25.9], [-0.2, 5.75, 25.79], [-5.72, 7.28, 49.11], [-3.79, 7.29, 47.99], [-2.31, 9.1, 48.13], [-4.66, 3.31, 47.43], [-3.41, 5.33, 46.75], [-7.9, 4.97, 46.15], [-6.82, 7.08, 45.51], [-4.54, 6.48, 44.94], [-3.44, 8.52, 44.27], [-1.15, 8.03, 43.68], [-4.57, 4.87, 43.13], [-4.61, 9.62, 42.47], [-1.21, 6.45, 41.85], [-5.75, 5.95, 41.23], [-4.57, 8.07, 40.64], [-2.31, 7.52, 40.02], [-5.77, 4.32, 39.36], [-5.75, 9.07, 38.79], [-2.28, 5.91, 38.23], [-6.91, 5.44, 37.58], [-5.81, 7.49, 36.96], [-3.45, 6.99, 36.34], [-2.28, 9.11, 35.75], [-4.61, 3.35, 35.13], [-3.47, 5.36, 34.47], [-8.05, 4.9, 33.9], [-6.88, 6.95, 33.34], [-4.62, 6.48, 32.69], [-3.52, 8.53, 32.07], [-1.16, 8.03, 31.45], [-4.58, 4.94, 30.86], [-4.65, 9.52, 30.16], [-8.1, 6.38, 29.62], [-5.82, 5.89, 29.02], [-4.59, 7.89, 28.39], [-2.29, 7.4, 27.69], [-5.79, 4.28, 27.22], [-3.39, 3.93, 26.68], [-2.52, 5.96, 25.81], [-7.32, 4.84, 25.59]], "relaxed_positions_A": [[-2.3, 9.11, 6.89], [-0.01, 6.52, 7.25], [-6.88, 3.92, 10.2], [0.0, 6.52, 10.56], [-4.59, 3.91, 13.3], [-2.3, 6.52, 13.7], [-4.59, 9.13, 16.62], [-2.3, 6.52, 17.02], [-2.36, 9.0, 19.88], [0.18, 6.57, 20.16], [-2.9, 8.89, 23.2], [-1.69, 5.38, 22.94], [2.29, 3.9, 6.89], [-4.6, 6.52, 7.25], [2.3, 3.92, 10.2], [-4.59, 6.52, 10.56], [-4.59, 9.13, 13.3], [-6.89, 6.52, 13.7], [0.0, 3.91, 16.62], [-6.89, 6.52, 17.02], [2.32, 3.78, 20.23], [-4.66, 6.2, 20.6], [1.21, 3.48, 23.39], [-5.38, 6.47, 24.18], [-2.3, 3.9, 6.89], [-0.01, 1.3, 7.25], [-2.29, 3.92, 10.2], [0.0, 1.31, 10.56], [0.0, 3.91, 13.3], [2.3, 6.52, 13.7], [-4.59, 3.91, 16.62], [2.3, 6.52, 17.02], [-2.26, 3.93, 19.52], [0.09, 1.35, 19.81], [-3.7, 2.48, 24.39], [-1.05, 0.8, 23.06], [-3.45, 2.06, 49.11], [-1.52, 2.06, 47.99], [-0.04, 3.88, 48.12], [2.2, 3.3, 47.42], [3.45, 5.32, 46.74], [-1.04, 4.96, 46.14], [0.04, 7.07, 45.51], [2.32, 6.47, 44.94], [-1.17, 3.3, 44.27], [1.12, 2.81, 43.68], [2.29, 4.86, 43.12], [-2.34, 4.39, 42.46], [1.06, 1.23, 41.85], [1.12, 5.94, 41.23], [-2.3, 2.85, 40.63], [-0.04, 2.3, 40.01], [1.1, 4.31, 39.36], [-3.48, 3.85, 38.79], [-0.01, 0.69, 38.23], [-0.05, 5.43, 37.57], [-3.54, 2.27, 36.96], [-1.19, 1.76, 36.34], [-0.01, 3.89, 35.74], [2.25, 3.34, 35.12], [3.39, 5.35, 34.47], [-1.19, 4.89, 33.9], [-0.02, 6.95, 33.34], [2.24, 6.48, 32.68], [-1.25, 3.31, 32.07], [1.11, 2.81, 31.45], [2.29, 4.93, 30.85], [-2.36, 4.36, 30.23], [-1.27, 6.41, 29.6], [1.03, 5.95, 29.07], [-2.3, 2.72, 28.48], [-0.04, 2.25, 27.77], [0.97, 4.38, 27.23], [3.39, 4.32, 27.08], [-0.11, 0.79, 25.89], [-0.21, 5.77, 25.74], [-5.75, 7.27, 49.11], [-3.82, 7.28, 47.99], [-2.33, 9.09, 48.12], [-4.69, 3.3, 47.42], [-3.44, 5.32, 46.74], [-7.93, 4.96, 46.14], [-6.84, 7.07, 45.51], [-4.57, 6.47, 44.94], [-3.47, 8.52, 44.27], [-1.18, 8.02, 43.68], [-4.6, 4.86, 43.12], [-4.64, 9.61, 42.46], [-1.24, 6.44, 41.85], [-5.77, 5.94, 41.23], [-4.59, 8.06, 40.63], [-2.34, 7.51, 40.01], [-5.79, 4.31, 39.36], [-5.78, 9.06, 38.79], [-2.31, 5.91, 38.23], [-6.94, 5.43, 37.57], [-5.83, 7.48, 36.96], [-3.48, 6.98, 36.34], [-2.3, 9.1, 35.74], [-4.64, 3.34, 35.12], [-3.5, 5.35, 34.47], [-8.08, 4.89, 33.9], [-6.91, 6.95, 33.34], [-4.65, 6.48, 32.68], [-3.54, 8.53, 32.07], [-1.19, 8.02, 31.45], [-4.6, 4.93, 30.85], [-4.66, 9.53, 30.17], [-8.12, 6.38, 29.6], [-5.84, 5.89, 29.02], [-4.59, 7.89, 28.39], [-2.3, 7.42, 27.67], [-5.8, 4.29, 27.2], [-3.38, 3.91, 26.67], [-2.52, 5.95, 25.82], [-7.35, 4.79, 25.58]], "largest_force_eV_per_A": 0.031}, "notes_on_the_results": {"warnings": ["The joined cell has rearranged, moving an atom of I in TlI by 2.4 Å, and another search could end elsewhere.", "The comparison with measurements had no search of the whole zone, and took every spin–orbit shift from r²SCAN, so it doesn't test how the edges of TlI and Cu₂ZnGeSe₄ are found here."]}, "run_times": ["structure search with the learned potential PET-MAD and D3 (116 atoms): 224 s on 16 vCPUs (AMD EPYC).", "r²SCAN+rVV10 potentials and edges of a bulk crystal in our DFT code, 2 runs (4 to 8 atoms): 6 to 9 s each on 16 vCPUs (AMD EPYC, Intel Xeon).", "HSE06 band edges of a bulk crystal in our DFT code, 2 runs (4 to 8 atoms): 12 to 13 s each on 16 vCPUs (AMD EPYC).", "r²SCAN+rVV10 relaxation of a slab in our DFT code, 5 runs (36 to 116 atoms): 32 to 612 s each on 16 vCPUs (AMD EPYC, Intel Xeon).", "r²SCAN+rVV10 single point of a slab in our DFT code, 5 runs (36 to 116 atoms): 36 to 431 s each on 16 vCPUs (AMD EPYC, Intel Xeon).", "HSE06 band edges of TlI, at listed points and over the zone, in our DFT code (4 atoms): 14 s on 16 vCPUs (Intel Xeon).", "HSE06 band edges of TlI over the zone, without and with spin–orbit coupling, each started from r²SCAN, in our DFT code (4 atoms): 87 s on 16 vCPUs (Intel Xeon).", "HSE06 band edges of Cu₂ZnGeSe₄, at listed points and over the zone, in our DFT code (8 atoms): 16 s on 16 vCPUs (AMD EPYC).", "HSE06 band edges of Cu₂ZnGeSe₄ over the zone, without and with spin–orbit coupling, each started from r²SCAN, in our DFT code (8 atoms): 147 s on 16 vCPUs (Intel Xeon)."]}